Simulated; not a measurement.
{"formula": "Sc4RuIn", "space_group": "C2/c", "property": "magnetic ground state among collinear orders", "method": {"name": "r²SCAN", "program": "dft", "known_error": "On metals with no moment on V to Ni or in an f shell in our tests, it told rightly whether a magnet has a net moment or is an antiferromagnet in 4 of 7, gave moments to 7 of 18 that have no magnetic order, and made weak magnets' moments several times too large. Its competing phases and elements may have used any of our builds. Put on one zero, their energies agreed within 0.13 meV per atom in nine of ten, but about one magnetic run in fifty ended in another state."}, "notes": ["The moments are spins alone, and a site's is that within a sphere whose radius is about 0.4 of its atom's shortest bond.", "A label such as Sc1 counts that element's sites, in the structure's order.", "The polarisation is averaged over about 0.1 eV."], "caution": "Some of these results are doubtful; see the notes after them.", "values": {"magnetic_order": "ferromagnetic", "kind_of_order_is_decided_in_this_method": false, "net_moment_μB_per_formula_unit": 0.89, "magnetisation_T": 0.075, "site_moments_μB": {"Sc1": 0.09, "Sc2": 0.12, "Ru": -0.09}, "spin_polarisation_at_fermi_level_percent": 11, "list_of_orders": [{"order": "parallel spins", "energy_meV_per_magnetic_atom": 0}, {"order": "no moments", "energy_meV_per_magnetic_atom": 0.8}]}, "structure": {"cell": {"a": 8.222, "b": 12.165, "c": 5.779, "beta": 108.02}, "sites": [["Sc", "8f", 0.108, 0.1666, 0.0508], ["Sc", "8f", 0.22, 0.4225, 0.3806], ["Ru", "4e", 0, 0.0014, 0.25], ["In", "4e", 0, 0.6287, 0.25]], "relaxed_in": "r²SCAN", "starting_structure": "a guess, made by putting other elements into a known structure and scaling its cell"}, "ground_state": {"method": "r²SCAN", "program": "dft", "energy_above_hull_meV_per_atom": 80}, "notes_on_the_results": {"notes": ["By their coarse meshes of k-points, the list's energies can be several meV off.", "The magnetic order is undecided, since the lowest states are too close to rank with confidence. One of them has no moments, and the values are for another. DFT often gives a metal weak moments that the real one lacks, so this one's may not be real.", "This is the lowest state found from nine collinear starts. The list's distances and energies, per Sc or Ru atom, are from rougher runs with fewer k-points, on the structure relaxed from parallel spins. With the full k-points, and relaxed only where that promised a gain, the best other state lies 1.2 meV per Sc or Ru atom higher."]}}